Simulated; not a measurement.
{"material": "I4₁md NbP(101) on Fd-3m ZnAl₂O₄(110)", "family": "metals on semiconductors and insulators", "design": {"substrate": "ZnAl2O4", "film": "NbP", "fit": 1}, "method": "One abrupt interface between two stoichiometric slabs in vacuum, at 0 K, with the film strained to the substrate. Indices are on the axes of each space group's standard setting. Each crystal was relaxed beforehand in r²SCAN+rVV10 in VASP. The learned potential PET-MAD ranked its faces and endings, and with D3 chose the arrangement, and but for magnetic metals and some other magnets set the film's thinning and inner displacements and each slab's far face, which DFT holds as they are. r²SCAN+rVV10 in our DFT code (PAW, 480 eV, dipole correction) relaxed up to 6 Å on each side of the interface, and the same atoms of each slab alone, for up to three pairs of endings. The values are those of the pair with the highest work of separation less the cost of its two cuts, which is the potential's less what the bare slabs gain in DFT. Band edges are those of the unstrained bulk crystals in HSE06, plus any spin–orbit shift from r²SCAN in VASP, lined up by the atoms' potentials in each slab's middle, and followed to the interface along any field there.", "check_against_measurements": {"summary": "The barriers were compared with published measurements on 249 pairs, whatever face was measured and with a pair's two barriers related by its measured gap, and were 0.45 eV off for electrons and 0.53 for holes (root mean square), with the largest misses on wide gaps. Their differences between two substrates under one metal beat predicting none, though for electrons only narrowly without the gaps of over 5 eV, but those between two metals on one substrate didn't: they were 0.44 eV off against 0.38, though 70% of those measured at 0.2 eV or more had the right sign. The works were compared with those of 62 pairs, mostly from liquid drops on ceramics or glass and then raised by 28% (the median by which the solid metals' calculated surface energies exceed their liquids' measured surface tensions), and were 0.76 J/m² too high on average, most of all on nitrides, SiC and diamond, and their differences were worse than predicting none (1.04 against 0.54 J/m²). The dipole is unchecked. Where two metals' barriers were calculated to differ by 0.65 eV or more, the measured difference was typically a third of that, so a ranking of metals is the calculation's, and may not hold in real contacts. The 25 electron barriers that were calculated at 0.6 eV or less, with 1.5 eV or more for holes, were 0.5 eV too low on average. About a fifth of the library was added after this comparison: most of its magnets, ordered alloys and semimetals, every crystal of over 24 atoms, and those with Pr, Nd or a noble gas. Eleven electron barriers with those metals, seven of them Cr's, were then 0.77 eV off, or 0.43 without Cr on BN, which was 2.2 eV too low. Three more were stopped unfinished.", "properties": {"electron barrier": {"bar": "missed, with an error in a change of substrate of 0.63 eV, against a bar of 0.40 and 1.31 for predicting no change", "least_change_taken_as_resolved": "0.65 eV"}, "hole barrier": {"bar": "missed, with an error in a change of substrate of 0.80 eV, against a bar of 0.40 and 1.71 for predicting no change", "least_change_taken_as_resolved": "0.8 eV"}}, "failed": {"a barrier's change between two metals on one substrate": "an error of 0.44 eV, against a bar of 0.40 and 0.38 for predicting no change", "work of separation": "an error in a change of 1.04 J/m², against a bar of 0.45 and 0.54 for predicting no change"}}, "known_limit": "Against measurements of liquid metals on crystals with a gap, this method's works of separation did worse than predicting no change. They are those of ideal, clean faces, and can be many times the measured ones, above all on diamond, SiC and nitrides. Our DFT code often warns that a k-mesh, which is shifted off Γ, lacks the crystal's symmetry. For 107 bulk crystals with that warning, the HSE06 gaps were within 0.1 eV of VASP's. Its effect on the slabs is untested.", "warnings": ["Nothing tests how far the two crystals would react in time, or whether this interface could be grown. Other faces, endings or oxygen contents can give very different values."], "caution": "Some of these results are doubtful; see the notes after them.", "substrate": {"formula": "ZnAl2O4", "space_group": "Fd-3m", "lattice_lengths_A": [8.061, 8.061, 8.061], "face": "(110)", "cells_in_the_ending": 1, "outer_planes_before_relaxing": "AlO, O at 0.3 Å, Zn₂Al₂O₄ at 1.6 Å, Al₂O₂ at 2.9 Å (the cut goes through a plane of Al₂O₂, and leaves it partly filled, with AlO)", "on_the_relaxed_bare_face": "each element's outermost atom lies at a depth of 0.0 Å for O, 0.5 Å for Al and 1.3 Å for Zn", "hse06_gap_eV": 6.04, "r2scan_rvv10_gap_without_spin_orbit_coupling_eV": 4.76, "spin_orbit_coupling_included": true, "bare_ionisation_energy_eV": 8.56, "bare_electron_affinity_eV": 2.53}, "film": {"formula": "NbP", "space_group": "I4_1md", "lattice_lengths_A": [3.334, 3.334, 11.399], "face": "(101)", "cells_in_the_ending": 1, "outer_planes_before_relaxing": "P, Nb at 0.5 Å, Nb at 1.3 Å, P at 2.4 Å", "on_the_relaxed_bare_face": "each element's outermost atom lies at a depth of 0.0 Å for P and 0.6 Å for Nb", "note": "The lattice lengths are the unstrained crystal's, and the bare levels the strained film's.", "bare_work_function_eV": 4.46}, "fit": "5 cells of NbP(101) on 2 of ZnAl₂O₄(110), with [15-1] along [1-1-2], in 91.9 Å² and 276 atoms; the film is strained by −3.3% and −4.0% in the plane and +3.0% along its normal", "values": {"electron_barrier_eV": 2.41, "hole_barrier_eV": 3.63, "work_of_separation_J_per_m2": 1.81, "shortest_distance_across_A": 1.95, "interface_dipole_eV": -0.48}, "standard_errors": {}, "definitions": {"electron_barrier_eV": "The substrate's conduction edge less the Fermi level.", "hole_barrier_eV": "The Fermi level less the substrate's valence edge.", "work_of_separation_J_per_m2": "The energy to part the interface into two relaxed slabs, with the film still strained.", "shortest_distance_across_A": "The shortest distance between an atom of the substrate and one of the film.", "interface_dipole_eV": "How far joining raises the film's levels against the substrate's, from where a common vacuum level puts them."}, "search": ["the learned potential PET-MAD, with D3's dispersion, relaxed 32 placings of 2 pairs of endings, and has a work of separation of 1.96 J/m² for this one", "ZnAl₂O₄ ends, before relaxing and in one cell of its face, in AlO, O at 0.3 Å, Zn₂Al₂O₄ at 1.6 Å, Al₂O₂ at 2.9 Å (the cut goes through a plane of Al₂O₂, and leaves it partly filled, with AlO)", "NbP ends, before relaxing and in one cell of its face, in P, Nb at 0.5 Å, Nb at 1.3 Å, P at 2.4 Å"], "other_endings": ["in the same DFT with NbP ending in P, P at 0.8 Å, Nb at 1.3 Å, Nb at 2.1 Å, which ranks 0.78 J/m² behind: electron barrier 3.40 eV, hole barrier 2.64 eV, dipole −0.31 eV and work of separation 1.24 J/m², with a bare work function of 5.61 eV for NbP and P–O nearest across (its joined cell's furthest atom, of O, moved 0.73 Å)"], "bonding": "shortest distance across 1.95 Å (Nb–O, the film's atom first); contacts within 1.17 times their covalent radii and 0.7 Å of both atoms' shortest: Nb–O 6.5 per nm² at 1.95–2.39 Å, P–Zn 2.2 per nm² at 2.40–2.45 Å, Nb–Al 4.4 per nm² at 2.65–3.04 Å", "structure": {"cell_A": [[5.7, 8.061, 0.0], [-5.7, 8.061, 0.0], [0.0, 0.0, 48.0]], "symbols": "O Al O Zn Zn Al Al O O O O O O Al Al O O Zn Zn Al Al O O O O O O Al Al O O Zn Zn Al Al O O O O O O Al Al O O Zn Zn Al Al O O O O O O Al Al O O Zn Zn Al Al O O O O O O Al Al O O Zn Zn Al Al O O O O O O Al Al O O Zn Zn Al Al O O O O O Al O O Al O Zn Zn Al Al O O O O O O Al Al O O Zn Zn Al Al O O O O O O Al Al O O Zn Zn Al Al O O O O O O Al Al O O Zn Zn Al Al O O O O O O Al Al O O Zn Zn Al Al O O O O O O Al Al O O Zn Zn Al Al O O O O O O Al Al O O Zn Zn Al Al O O O O O Al O P Nb Nb P P Nb Nb P P Nb Nb P P Nb Nb P P Nb Nb P P Nb Nb P P Nb Nb P P Nb Nb P P Nb Nb P P Nb Nb P P Nb Nb P P Nb Nb P P Nb Nb P P Nb Nb P P Nb Nb P P Nb Nb P P Nb Nb P P Nb Nb P P Nb Nb P P Nb Nb P", "substrate_atoms": 196, "positions_from_the_learned_potential_A": [[2.87, 4.61, 7.19], [-2.85, 11.08, 7.73], [-2.85, 9.26, 7.68], [2.85, 5.99, 8.5], [-0.0, 3.91, 9.08], [-4.13, 8.94, 9.02], [-1.57, 8.94, 9.02], [-1.53, 10.89, 8.96], [4.33, 7.19, 8.95], [1.53, 2.83, 8.95], [1.37, 7.19, 8.95], [-2.85, 9.22, 10.3], [0.0, 0.92, 10.01], [0.0, 7.0, 10.15], [-2.85, 11.1, 10.42], [2.85, 4.9, 10.46], [0.0, 5.15, 10.46], [-0.0, 1.97, 11.72], [-2.85, 7.97, 11.8], [-1.44, 13.13, 11.73], [1.44, 5.07, 11.73], [1.24, 6.94, 11.74], [1.56, 3.13, 11.76], [4.46, 6.94, 11.74], [-1.56, 11.2, 11.76], [-0.0, 5.15, 13.0], [2.85, 4.92, 13.0], [-2.85, 11.08, 13.16], [0.0, 7.05, 13.16], [-0.0, 0.89, 13.33], [-2.85, 9.18, 13.33], [2.85, 6.05, 14.59], [0.0, 4.03, 14.59], [-4.28, 9.07, 14.59], [-1.42, 9.07, 14.59], [-1.59, 10.97, 14.59], [4.44, 7.17, 14.59], [1.59, 2.91, 14.59], [1.26, 7.17, 14.59], [-2.85, 9.18, 15.85], [-0.0, 0.89, 15.85], [0.0, 7.05, 16.01], [-2.85, 11.08, 16.01], [2.85, 4.92, 16.18], [-0.0, 5.15, 16.18], [-0.0, 2.02, 17.44], [-2.85, 8.06, 17.44], [-1.42, 13.1, 17.44], [1.42, 5.04, 17.44], [1.26, 6.94, 17.44], [1.59, 3.14, 17.44], [4.44, 6.94, 17.44], [-1.59, 11.2, 17.44], [-0.0, 5.15, 18.7], [2.85, 4.92, 18.7], [-2.85, 11.08, 18.86], [0.0, 7.05, 18.86], [-0.0, 0.89, 19.03], [-2.85, 9.18, 19.03], [2.85, 6.05, 20.29], [0.0, 4.03, 20.29], [-4.28, 9.07, 20.29], [-1.42, 9.07, 20.29], [-1.59, 10.97, 20.29], [4.44, 7.17, 20.29], [1.59, 2.91, 20.29], [1.26, 7.17, 20.29], [-2.85, 9.18, 21.55], [0.0, 0.89, 21.55], [0.0, 7.05, 21.71], [-2.85, 11.08, 21.71], [2.85, 4.92, 21.88], [-0.0, 5.15, 21.88], [-0.0, 1.99, 23.14], [-2.85, 8.03, 23.11], [-1.42, 13.11, 23.13], [1.42, 5.04, 23.13], [1.24, 6.93, 23.12], [1.56, 3.13, 23.11], [4.46, 6.92, 23.13], [-1.58, 11.2, 23.11], [-0.02, 5.12, 24.47], [2.84, 4.91, 24.36], [-2.86, 11.1, 24.48], [-0.07, 7.02, 24.63], [0.03, 0.92, 24.81], [-2.87, 9.22, 24.67], [2.8, 6.19, 25.81], [0.01, 4.05, 26.08], [-4.22, 9.03, 25.95], [-1.53, 9.06, 25.92], [-1.57, 11.01, 25.93], [4.37, 7.17, 25.81], [1.58, 2.88, 25.93], [1.27, 7.27, 25.76], [-2.9, 9.22, 27.33], [-2.79, 11.29, 27.21], [2.52, 5.0, 27.27], [-2.83, 4.61, 7.19], [2.85, 11.08, 7.73], [2.85, 9.26, 7.68], [-2.85, 5.99, 8.5], [-0.0, 11.97, 9.08], [1.57, 8.94, 9.02], [4.13, 8.94, 9.02], [-1.53, 2.83, 8.96], [-1.37, 7.19, 8.95], [1.53, 10.89, 8.95], [-4.33, 7.19, 8.95], [2.85, 9.22, 10.3], [0.0, 8.98, 10.01], [0.0, 15.06, 10.15], [2.85, 11.1, 10.42], [-2.85, 4.9, 10.46], [0.0, 13.21, 10.46], [-0.0, 10.03, 11.72], [2.85, 7.97, 11.8], [-1.44, 5.07, 11.73], [1.44, 13.13, 11.73], [-4.46, 6.94, 11.74], [1.56, 11.2, 11.76], [-1.24, 6.94, 11.74], [-1.56, 3.14, 11.76], [0.0, 13.21, 13.0], [-2.85, 4.92, 13.0], [2.85, 11.08, 13.16], [0.0, 15.11, 13.16], [0.0, 8.95, 13.33], [2.85, 9.18, 13.33], [-2.85, 6.05, 14.59], [-0.0, 12.09, 14.59], [1.42, 9.07, 14.59], [4.28, 9.07, 14.59], [-1.59, 2.91, 14.59], [-1.26, 7.17, 14.59], [1.59, 10.97, 14.59], [-4.44, 7.17, 14.59], [2.85, 9.18, 15.85], [0.0, 8.95, 15.85], [0.0, 15.11, 16.01], [2.85, 11.08, 16.01], [-2.85, 4.92, 16.18], [0.0, 13.21, 16.18], [-0.0, 10.08, 17.44], [2.85, 8.06, 17.44], [-1.42, 5.04, 17.44], [1.42, 13.1, 17.44], [-4.44, 6.94, 17.44], [1.59, 11.2, 17.44], [-1.26, 6.94, 17.44], [-1.59, 3.14, 17.44], [0.0, 13.21, 18.7], [-2.85, 4.92, 18.7], [2.85, 11.08, 18.86], [0.0, 15.11, 18.86], [0.0, 8.95, 19.03], [2.85, 9.18, 19.03], [-2.85, 6.05, 20.29], [-0.0, 12.09, 20.29], [1.42, 9.07, 20.29], [4.28, 9.07, 20.29], [-1.59, 2.91, 20.29], [-1.26, 7.17, 20.29], [1.59, 10.97, 20.29], [-4.44, 7.17, 20.29], [2.85, 9.18, 21.55], [0.0, 8.95, 21.55], [0.0, 15.11, 21.71], [2.85, 11.08, 21.71], [-2.85, 4.92, 21.88], [0.0, 13.21, 21.88], [-0.0, 10.1, 23.1], [2.86, 7.97, 23.05], [-1.42, 5.04, 23.14], [1.42, 13.11, 23.15], [-4.43, 6.93, 23.17], [1.59, 11.21, 23.13], [-1.27, 6.93, 23.15], [-1.57, 3.15, 23.12], [0.02, 13.18, 24.45], [-2.83, 4.93, 24.46], [2.87, 11.11, 24.5], [0.04, 15.06, 24.67], [-0.07, 9.09, 24.79], [2.87, 9.22, 24.56], [-2.81, 6.08, 26.06], [0.04, 12.21, 26.16], [1.47, 9.01, 25.7], [4.22, 8.92, 25.86], [-1.57, 2.79, 25.94], [-1.35, 7.28, 25.93], [1.61, 10.98, 25.93], [-4.36, 7.22, 26.02], [2.66, 8.99, 27.1], [2.92, 10.8, 27.27], [-2.94, 5.47, 28.06], [-0.71, 13.52, 40.81], [1.35, 3.84, 39.55], [-1.18, 11.91, 38.88], [2.72, 5.46, 38.29], [0.1, 13.52, 37.48], [2.34, 3.85, 36.36], [-0.27, 11.91, 35.58], [3.66, 5.46, 34.97], [1.03, 13.52, 34.2], [-2.43, 11.9, 33.08], [0.67, 11.91, 32.29], [-1.12, 13.52, 31.68], [1.96, 3.85, 30.9], [-1.49, 11.85, 29.86], [1.68, 5.43, 28.96], [-0.32, 13.46, 28.28], [4.99, 8.69, 40.81], [1.35, 7.07, 39.55], [4.52, 7.07, 38.88], [2.72, 8.68, 38.29], [0.1, 0.62, 37.48], [2.34, 7.07, 36.36], [-0.27, 15.13, 35.58], [3.66, 8.68, 34.97], [-4.67, 8.68, 34.2], [3.27, 7.07, 33.08], [0.64, 15.14, 32.33], [4.58, 8.69, 31.68], [2.01, 7.07, 30.89], [4.25, 7.07, 29.81], [1.71, 8.67, 29.02], [-0.26, 0.68, 28.25], [-0.71, 3.85, 40.81], [1.35, 10.29, 39.55], [-1.18, 2.24, 38.88], [2.72, 11.91, 38.29], [0.1, 3.85, 37.48], [2.34, 10.29, 36.36], [-0.27, 2.24, 35.58], [-2.04, 3.85, 34.97], [1.03, 3.85, 34.2], [3.27, 10.3, 33.07], [0.67, 2.23, 32.28], [-1.11, 3.88, 31.68], [1.96, 10.3, 30.9], [-1.49, 2.27, 29.85], [1.55, 12.05, 29.14], [-0.18, 3.86, 28.45], [-0.71, 7.07, 40.81], [1.35, 13.52, 39.55], [-1.18, 5.46, 38.88], [-2.98, 7.07, 38.29], [0.1, 7.07, 37.48], [-3.36, 5.46, 36.36], [-0.27, 5.46, 35.58], [-2.04, 7.07, 34.97], [1.03, 7.07, 34.2], [-2.43, 5.47, 33.08], [0.68, 5.46, 32.3], [-1.1, 7.06, 31.68], [-3.75, 5.54, 30.94], [-1.54, 5.5, 29.77], [-4.14, 7.02, 28.92], [-0.08, 7.09, 28.53], [-0.71, 10.3, 40.81], [-4.35, 8.68, 39.55], [-1.18, 8.69, 38.88], [-2.98, 10.29, 38.29], [0.1, 10.3, 37.48], [-3.36, 8.68, 36.36], [-0.27, 8.68, 35.58], [-2.04, 10.29, 34.97], [1.03, 10.3, 34.2], [-2.44, 8.67, 33.08], [0.67, 8.68, 32.3], [-1.11, 10.28, 31.72], [-3.73, 8.58, 30.91], [-1.47, 8.68, 29.83], [-4.14, 10.16, 29.18], [-0.11, 10.27, 28.5]], "relaxed_positions_A": [[2.87, 4.61, 7.19], [-2.85, 11.08, 7.73], [-2.85, 9.26, 7.68], [2.85, 5.99, 8.5], [-0.0, 3.91, 9.08], [-4.13, 8.94, 9.02], [-1.57, 8.94, 9.02], [-1.53, 10.89, 8.96], [4.33, 7.19, 8.95], [1.53, 2.83, 8.95], [1.37, 7.19, 8.95], [-2.85, 9.22, 10.3], [0.0, 0.92, 10.01], [0.0, 7.0, 10.15], [-2.85, 11.1, 10.42], [2.85, 4.9, 10.46], [0.0, 5.15, 10.46], [-0.0, 1.97, 11.72], [-2.85, 7.97, 11.8], [-1.44, 13.13, 11.73], [1.44, 5.07, 11.73], [1.24, 6.94, 11.74], [1.56, 3.13, 11.76], [4.46, 6.94, 11.74], [-1.56, 11.2, 11.76], [0.0, 5.15, 13.0], [2.85, 4.92, 13.0], [-2.85, 11.08, 13.16], [0.0, 7.05, 13.16], [0.0, 0.89, 13.33], [-2.85, 9.18, 13.33], [2.85, 6.05, 14.59], [0.0, 4.03, 14.59], [-4.28, 9.07, 14.59], [-1.42, 9.07, 14.59], [-1.59, 10.97, 14.59], [4.44, 7.17, 14.59], [1.59, 2.91, 14.59], [1.26, 7.17, 14.59], [-2.85, 9.18, 15.85], [0.0, 0.89, 15.85], [0.0, 7.05, 16.01], [-2.85, 11.08, 16.01], [2.85, 4.92, 16.18], [0.0, 5.15, 16.18], [0.0, 2.02, 17.44], [-2.85, 8.06, 17.44], [-1.42, 13.1, 17.44], [1.42, 5.04, 17.44], [1.26, 6.94, 17.44], [1.59, 3.14, 17.44], [4.44, 6.94, 17.44], [-1.59, 11.2, 17.44], [0.0, 5.15, 18.7], [2.85, 4.92, 18.7], [-2.85, 11.08, 18.86], [0.0, 7.05, 18.86], [0.0, 0.89, 19.03], [-2.85, 9.18, 19.03], [2.85, 6.05, 20.29], [0.0, 4.03, 20.29], [-4.28, 9.07, 20.29], [-1.42, 9.07, 20.29], [-1.59, 10.97, 20.29], [4.44, 7.17, 20.29], [1.59, 2.91, 20.29], [1.26, 7.17, 20.29], [-2.85, 9.18, 21.55], [0.0, 0.89, 21.55], [0.0, 7.05, 21.71], [-2.85, 11.08, 21.71], [2.85, 4.92, 21.88], [0.0, 5.15, 21.88], [-0.0, 1.99, 23.16], [-2.85, 8.03, 23.12], [-1.42, 13.11, 23.14], [1.41, 5.05, 23.14], [1.23, 6.93, 23.12], [1.56, 3.14, 23.11], [4.46, 6.93, 23.12], [-1.59, 11.2, 23.11], [-0.02, 5.12, 24.47], [2.84, 4.91, 24.36], [-2.87, 11.1, 24.49], [-0.07, 7.02, 24.65], [0.03, 0.91, 24.8], [-2.87, 9.22, 24.67], [2.8, 6.18, 25.84], [0.0, 4.04, 26.11], [-4.22, 9.03, 25.94], [-1.55, 9.06, 25.92], [-1.56, 11.0, 25.92], [4.36, 7.18, 25.79], [1.57, 2.88, 25.93], [1.27, 7.28, 25.78], [-2.92, 9.24, 27.32], [-2.78, 11.29, 27.21], [2.5, 4.97, 27.27], [-2.83, 4.61, 7.19], [2.85, 11.08, 7.73], [2.85, 9.26, 7.68], [-2.85, 5.99, 8.5], [-0.0, 11.97, 9.08], [1.57, 8.94, 9.02], [4.13, 8.94, 9.02], [-1.53, 2.83, 8.96], [-1.37, 7.19, 8.95], [1.53, 10.89, 8.95], [-4.33, 7.19, 8.95], [2.85, 9.22, 10.3], [0.0, 8.98, 10.01], [0.0, 15.06, 10.15], [2.85, 11.1, 10.42], [-2.85, 4.9, 10.46], [0.0, 13.21, 10.46], [-0.0, 10.03, 11.72], [2.85, 7.97, 11.8], [-1.44, 5.07, 11.73], [1.44, 13.13, 11.73], [-4.46, 6.94, 11.74], [1.56, 11.2, 11.76], [-1.24, 6.94, 11.74], [-1.56, 3.14, 11.76], [0.0, 13.21, 13.0], [-2.85, 4.92, 13.0], [2.85, 11.08, 13.16], [0.0, 15.11, 13.16], [0.0, 8.95, 13.33], [2.85, 9.18, 13.33], [-2.85, 6.05, 14.59], [0.0, 12.09, 14.59], [1.42, 9.07, 14.59], [4.28, 9.07, 14.59], [-1.59, 2.91, 14.59], [-1.26, 7.17, 14.59], [1.59, 10.97, 14.59], [-4.44, 7.17, 14.59], [2.85, 9.18, 15.85], [0.0, 8.95, 15.85], [0.0, 15.11, 16.01], [2.85, 11.08, 16.01], [-2.85, 4.92, 16.18], [0.0, 13.21, 16.18], [0.0, 10.08, 17.44], [2.85, 8.06, 17.44], [-1.42, 5.04, 17.44], [1.42, 13.1, 17.44], [-4.44, 6.94, 17.44], [1.59, 11.2, 17.44], [-1.26, 6.94, 17.44], [-1.59, 3.14, 17.44], [0.0, 13.21, 18.7], [-2.85, 4.92, 18.7], [2.85, 11.08, 18.86], [0.0, 15.11, 18.86], [0.0, 8.95, 19.03], [2.85, 9.18, 19.03], [-2.85, 6.05, 20.29], [0.0, 12.09, 20.29], [1.42, 9.07, 20.29], [4.28, 9.07, 20.29], [-1.59, 2.91, 20.29], [-1.26, 7.17, 20.29], [1.59, 10.97, 20.29], [-4.44, 7.17, 20.29], [2.85, 9.18, 21.55], [0.0, 8.95, 21.55], [0.0, 15.11, 21.71], [2.85, 11.08, 21.71], [-2.85, 4.92, 21.88], [0.0, 13.21, 21.88], [-0.01, 10.1, 23.12], [2.85, 7.97, 23.07], [-1.42, 5.04, 23.15], [1.42, 13.11, 23.15], [-4.44, 6.93, 23.16], [1.59, 11.21, 23.13], [-1.26, 6.93, 23.14], [-1.57, 3.15, 23.12], [0.02, 13.18, 24.44], [-2.83, 4.93, 24.46], [2.87, 11.11, 24.51], [0.04, 15.06, 24.67], [-0.07, 9.08, 24.8], [2.86, 9.23, 24.57], [-2.81, 6.07, 26.1], [0.03, 12.23, 26.17], [1.47, 9.03, 25.72], [4.21, 8.92, 25.86], [-1.57, 2.79, 25.93], [-1.36, 7.29, 25.91], [1.61, 10.99, 25.95], [-4.36, 7.21, 26.02], [2.68, 9.02, 27.12], [2.94, 10.84, 27.28], [-2.92, 5.42, 28.07], [-0.68, 13.49, 40.86], [1.38, 3.81, 39.61], [-1.15, 11.88, 38.93], [2.75, 5.42, 38.34], [0.14, 13.49, 37.53], [2.37, 3.81, 36.41], [-0.24, 11.88, 35.63], [3.69, 5.43, 35.02], [1.06, 13.49, 34.25], [-2.41, 11.87, 33.12], [0.68, 11.88, 32.35], [-1.11, 13.48, 31.74], [1.97, 3.79, 30.94], [-1.49, 11.83, 29.91], [1.69, 5.35, 29.0], [-0.35, 13.42, 28.28], [5.02, 8.65, 40.86], [1.38, 7.04, 39.61], [4.55, 7.04, 38.93], [2.75, 8.65, 38.34], [0.14, 0.59, 37.53], [2.37, 7.04, 36.41], [-0.24, 15.1, 35.63], [3.69, 8.65, 35.02], [-4.64, 8.65, 34.25], [3.29, 7.04, 33.12], [0.65, 15.1, 32.36], [4.6, 8.65, 31.74], [2.02, 7.04, 30.9], [4.27, 7.03, 29.84], [1.73, 8.69, 29.02], [-0.26, 0.63, 28.29], [-0.68, 3.82, 40.86], [1.38, 10.26, 39.61], [-1.15, 2.2, 38.93], [2.75, 11.87, 38.34], [0.14, 3.82, 37.53], [2.37, 10.26, 36.41], [-0.24, 2.2, 35.63], [-2.01, 3.81, 35.02], [1.06, 3.82, 34.25], [3.3, 10.27, 33.11], [0.68, 2.19, 32.35], [-1.09, 3.85, 31.73], [1.99, 10.29, 30.92], [-1.46, 2.22, 29.9], [1.53, 12.04, 29.17], [-0.2, 3.8, 28.48], [-0.68, 7.04, 40.86], [1.38, 13.48, 39.61], [-1.15, 5.43, 38.93], [-2.95, 7.04, 38.34], [0.14, 7.04, 37.53], [-3.33, 5.43, 36.41], [-0.24, 5.43, 35.63], [-2.01, 7.04, 35.02], [1.06, 7.04, 34.25], [-2.4, 5.44, 33.13], [0.7, 5.43, 32.35], [-1.08, 7.02, 31.74], [-3.72, 5.5, 30.98], [-1.54, 5.46, 29.82], [-4.15, 6.95, 28.95], [-0.03, 7.05, 28.64], [-0.68, 10.27, 40.86], [-4.32, 8.65, 39.61], [-1.15, 8.65, 38.93], [-2.95, 10.26, 38.34], [0.14, 10.26, 37.53], [-3.33, 8.65, 36.41], [-0.24, 8.65, 35.63], [-2.01, 10.26, 35.02], [1.06, 10.26, 34.25], [-2.41, 8.64, 33.13], [0.69, 8.65, 32.34], [-1.09, 10.25, 31.77], [-3.7, 8.56, 30.93], [-1.43, 8.65, 29.9], [-4.13, 10.13, 29.18], [-0.13, 10.26, 28.57]], "largest_force_eV_per_A": 0.048}, "notes_on_the_results": {"warnings": ["ZnAl₂O₄'s bare levels, and so the dipole, are those of its partly filled plane, and may be far from a real surface's. So may the line-up, where the crystals hardly bond.", "The crystals have begun to react or mix, and the values include that. These atoms have lost at least half of their shortest bonds to their own crystal, and are bonded to the other: 1 O of ZnAl₂O₄ (from Al to Nb)."]}, "run_times": ["structure search with the learned potential PET-MAD and D3 (276 atoms): 866 s on 16 vCPUs (AMD EPYC).", "r²SCAN+rVV10 potentials and edges of a bulk crystal in our DFT code (14 atoms): 7 s on 16 vCPUs (AMD EPYC).", "HSE06 band edges of a bulk crystal in our DFT code (14 atoms): 9 s on 16 vCPUs (AMD EPYC).", "r²SCAN+rVV10 relaxation of a slab in our DFT code, 5 runs (80 to 276 atoms): 78 to 915 s each on 16 vCPUs (Intel Xeon).", "r²SCAN+rVV10 single point of a slab in our DFT code, 2 runs (276 atoms): 315 to 417 s each on 60 vCPUs (AMD EPYC, Intel Xeon).", "r²SCAN+rVV10 single point of a slab in our DFT code, 3 runs (80 to 196 atoms): 86 to 450 s each on 16 vCPUs (Intel Xeon)."]}